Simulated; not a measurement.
{"formula": "CuTa2F12", "space_group": "P-1", "property": "refractive index and optical absorption", "method": {"name": "r²SCAN+rVV10 by independent particles, moved to HSE06's gap, without excitons, local fields, phonons or spin–orbit coupling", "program": "dft", "known_error": "We have no test on magnets, and in our tests on 54 other crystals with direct gaps over 1.2 eV, it missed the refractive index measured below the gap by 3% on average."}, "notes": ["The onsets share the error of HSE06's gap. In our tests on 44 magnetic insulators of 3d metals, HSE06 missed the measured gap, mostly an edge of absorption, by 0.7 eV on average, and was usually too wide.", "Coordinates of k are in the reciprocal axes of the conventional cell.", "The remaining notes are on the crystal's structure and ground state.", "Without a U, the gap in r²SCAN+rVV10 of a compound with moments on an open d shell can be several times too narrow.", "r²SCAN+rVV10 can choose the wrong magnetic order, or give one to a crystal that really has none."], "caution": "Some of these results are doubtful; see the notes after them.", "structure": {"cell": {"a": 4.951, "b": 5.317, "c": 8.668, "alpha": 75.48, "beta": 87.96, "gamma": 62.98}, "sites": [["Cu", "1a", 0, 0, 0], ["Ta", "2i", 0.2236, 0.5142, 0.728], ["F", "2i", 0.1943, 0.2554, 0.2778], ["F", "2i", 0.1874, 0.2486, 0.9313], ["F", "2i", 0.1938, 0.2623, 0.6244], ["F", "2i", 0.2497, 0.7437, 0.8729], ["F", "2i", 0.29, 0.7452, 0.5494], ["F", "2i", 0.3496, 0.7205, 0.2055]], "relaxed_in": "r²SCAN+rVV10", "starting_structure": "a guess, made by putting other elements into another crystal's structure, and relaxing or resizing it with learned potentials"}, "values": {"refractive_index_at_long_wavelengths": 1.51, "electronic_permittivity": 2.28, "refractive_index_at_589_nm": 1.52, "refractive_index_at_589_nm_by_polarisation": {"at 30° from c": 1.5, "at 4° from b": 1.52, "at 31° from a": 1.53}, "birefringence_at_long_wavelengths": 0.029, "birefringence_at_589_nm": 0.031, "abbe_number": 90, "onset_of_direct_absorption_at_1_per_μm_eV": 7.62, "onset_above_band_gap_eV": 2.64, "onset_of_direct_absorption_at_10_per_μm_eV": 8.14, "direct_absorption_at_589_nm_per_μm": 0, "efficiency_of_an_ideal_solar_cell_0.5_μm_thick_by_direct_absorption_percent": 0.0}, "ground_state": {"method": "r²SCAN+rVV10", "program": "dft", "energy_above_hull_meV_per_atom": 0, "magnetic_order": "ferromagnetic", "kind_of_order_is_decided_in_this_method": false}, "notes_on_the_results": {"notes": ["Every transition is moved up by 3.56 eV, which makes the least direct gap 4.98 eV, as in HSE06. That is also its band gap.", "The transition across r²SCAN+rVV10's least direct gap, at a point near k = (0.55, 0.28, 0.1), is forbidden or nearly so: its Kane energy 2|p|²/m is under 0.01 eV. No transition at that point up to 3.0 eV higher has a mean Kane energy of 1 eV.", "Direct absorption that is under 1 per μm, but can still matter in a thick piece, begins at the least direct gap of 4.98 eV.", "Some polarisation reaches 1 per μm at 4.98 eV, but from 5.04 to 5.94 eV none does, and only at 8.11 eV do they all. The first polarisation lies at 5° from a and the last at 48° from c, 50° apart. In between, the strongest absorption falls back to 0.00 per μm, at 5.18 eV.", "Up to 12 eV, the mean ε₂, smoothed, has peaks of 0.41 at 8.2 eV, 0.62 at 9.2 eV and 5.6 at 11.4 eV.", "The shift exceeds the gap that it corrects, so the strength of the absorption near the edge is uncertain. Where that absorption is strong, the index is uncertain too, even at long wavelengths. In a magnet one shift for all transitions is crude, and those within an ion's own shell, which colour many such crystals, are missing. Local fields would lower the index and the absorption most for light polarised perpendicular to its layers. In our tests on four layered semiconductors, that index less the one within the layers was 0.2 to 0.6 too high, so a large birefringence may be half the real one, and a small one many times too small or of the wrong sign.", "A weaker band lies below the main absorption, and the onset at 1 per μm may be either's.", "The remaining notes are on the crystal's structure and ground state.", "The magnetic order is undecided, since the lowest states are too close to rank with confidence."]}, "run_times": {"this_property": ["HSE06 single point with band energies (15 atoms, 40 k-points, bands at 7 k-points, spin-polarised): 49 s on 16 vCPUs (AMD EPYC).", "r²SCAN+rVV10 single point with independent-particle optics, 2 runs (15 atoms, 224 k-points, spin-polarised): 59 s (1 k-point for the optics, 30 empty bands) and 8.7 min (54 empty bands) on 16 vCPUs (AMD EPYC).", "Together these used 2.8 vCPU-hours."]}}